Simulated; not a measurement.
{"property": "ideal shear strength", "host": "BAs", "host_structure": "zinc-blende", "load": "shear on (0 0 1) along [1 1 0]", "series": ["Ideal strengths of zinc-blende BAs", "The ideal strength of zinc-blende crystals in shear on (0 0 1) along [1 1 0]"], "definition": "The crystal's (0 0 1) planes, whose normal is z, are sheared evenly towards [1 1 0], which is x, with its atoms and the other five stresses relaxed. The ideal strength is the first peak of the true stress against the engineering strain, along a path that keeps the cell's periodicity and the symmetry that the load leaves. It is an upper bound for a crystal with no defects, and real ones usually fail far below it.", "method": "r²SCAN, PBEsol and RPBE each relaxed the crystal and followed its own path, in VASP 6.6.1 (a patched build), in a cell of 2 atoms with 10,648 k-points and Gaussian smearing of 0.1 eV. All values are from plane waves to 600 eV and the PAW datasets B_GW and As_d. Stresses were corrected for the basis's Pulay stress. An optimiser of ours relaxed whatever the load's symmetry leaves free, until what was left should change the stress by about 1% or 0.02 GPa, though a point, even the peak, can be some 6% high where the crystal is about to give way. The highest point was then nudged, within that symmetry, and relaxed again more tightly. A fall of under 2% or 0.03 GPa isn't counted as a peak. The peak is the highest calculated point, so its strain can be off by half a step, and its stress can be about 2% low. HSE06 is a single point at r²SCAN's peak, on 216 k-points. Its stress is the slope of its energy along that path, with r²SCAN's change to the finer mesh added, so it only estimates its own peak. The runs had no spin, and at the highest stress a start from parallel moments found no lower state. r²SCAN's path was tested near its highest stress, and further back if it was unstable there. The test took the phonons by finite displacements (Phonopy), at the 16 wavevectors of a supercell of 32 atoms with 96 k-points, and long waves in every direction from the elastic constants under that stress. It misses instabilities at other wavevectors, and any that has healed by that strain. Wavevectors are in the conventional cell's reciprocal vectors. Gaps are those on the k-mesh. There is no spin–orbit coupling, zero-point motion or temperature.", "known_errors": "On the cases calculated so far, the main method missed its check against published measurements, most of them taken from abstracts or at second hand: a crystal's lowest limit in shear differed from the stress at an indenter's first pop-in by 38% (1.9 GPa) at the median of 22 crystals, and was the higher in 12, and the order was right in 83% of the pairs whose measurements differ by over 30%. In a sample of cases, a finer k-mesh with less smearing moved most peaks by under 1%, but several metals' by up to 7%. Where a curve pauses, the mesh can also decide whether that pause counts as the first peak, and so change the value severalfold. Single points in a second code, our DFT code, on the same structures gave most peak stresses within 2%, and all over 1 GPa within 6%. Where PBEsol's peak was estimated in the same way as HSE06's, as a test, it missed that functional's own by 1% at the median, but by over 10% in a few cases.", "peak_stress_GPa": {"r2SCAN": 29.2, "PBEsol": 30.0, "RPBE": 25.8, "HSE06": 31.8}, "agreement": "The methods span 6 GPa, or 21% of their mean size.", "strain_at_the_peak_percent": {"r2SCAN": 26.2, "PBEsol": 28.0, "RPBE": 24.5}, "how_the_path_ends": {"r2SCAN, PBEsol and RPBE": "The stress passes through a smooth peak."}, "earlier_instability": "In r²SCAN no tested phonon or long wave is clearly unstable at a strain of 24.5%, where the stress is 100% of its highest.", "peak_stress_over_modulus_under_this_load_r2SCAN": 0.187, "unstrained_crystal": {"space_group": "F-43m (216)", "conventional_cell_to_which_the_indices_refer": {"r2SCAN": {"a_ang": 4.786}, "PBEsol": {"a_ang": 4.767}, "RPBE": {"a_ang": 4.839}}, "modulus_under_this_load_from_the_elastic_constants_r2SCAN_GPa": 157, "the_same_from_a_parabola_through_the_path's_first_three_points_r2SCAN_GPa": 157, "structure_r2SCAN": {"cell_ang": [[1.692, 1.692, 2.393], [1.692, -1.692, 2.393], [3.384, 0.0, 0.0]], "atoms_ang": ["B 0.000 0.000 0.000", "As 1.692 0.000 1.196"]}}, "path_r2SCAN": {"columns": ["strain_percent", "stress_GPa", "energy_meV_per_atom", "volume_change_percent", "strain_along_z_percent", "the_B–As_bond_that_stretches_most_ang", "gap_eV"], "rows": ["0.0 | 0.0 | 0.0 | 0.0 | 0.0 | 2.072 | 1.37", "1.4 | 2.19 | 1.3 | 0.0 | 0.0 | 2.082 | 1.3", "3.5 | 5.46 | 8.2 | 0.1 | 0.1 | 2.097 | 1.17", "7.0 | 10.7 | 32.5 | 0.3 | 0.4 | 2.123 | 0.86", "10.5 | 15.8 | 72.4 | 0.6 | 1.0 | 2.153 | 0.51", "14.0 | 20.3 | 126.7 | 1.2 | 1.7 | 2.188 | 0.21", "17.5 | 24.2 | 193.6 | 1.9 | 2.6 | 2.226 | 0.0", "21.0 | 27.4 | 270.9 | 2.7 | 3.5 | 2.273 | 0.0", "24.5 | 29.2 | 354.6 | 4.1 | 4.8 | 2.337 | 0.0", "26.2 | 29.2 | 396.7 | 5.0 | 5.5 | 2.38 | 0.0", "26.7 | 29.1 | 407.7 | 5.4 | 5.8 | 2.396 | 0.0", "27.1 | 28.8 | 416.7 | 5.7 | 6.0 | 2.41 | 0.0", "27.6 | 28.4 | 426.6 | 6.1 | 6.3 | 2.426 | 0.0", "28.0 | 28.1 | 436.1 | 6.5 | 6.5 | 2.443 | 0.0"]}, "tests_of_stability_r2SCAN": {"columns": ["strain_percent", "lowest_phonon", "stiffness_of_the_softest_long_wave_GPa"], "rows": ["24.5 | 4.21 THz at q = (0.5, -0.5, 0) | 20.9"]}, "path_PBEsol_strain_percent_and_stress_GPa": "0.0 0.0; 1.4 2.1; 3.5 5.25; 7.0 10.4; 10.5 15.2; 14.0 19.6; 17.5 23.5; 21.0 26.6; 24.5 29.1; 28.0 30.0; 29.8 29.8", "path_RPBE_strain_percent_and_stress_GPa": "0.0 0.0; 1.4 1.98; 3.5 4.91; 7.0 9.69; 10.5 14.2; 14.0 18.2; 17.5 21.7; 21.0 24.5; 24.5 25.8; 25.5 25.7; 26.2 25.6; 27.1 25.3; 28.0 22.3", "at_the_highest_stress_r2SCAN": {"space_group": "Cm (8)", "stresses_xx_yy_zz_yz_xz_xy_GPa_tension_positive": [0.01, 0.0, 0.01, 0.0, 29.2, 0.0], "bonds_in_the_cell_with_their_lengths_unstrained_and_here_ang": ["1 B–As: 2.07 to 2.38", "2 B–As: 2.07 to 2.09", "1 B–As: 2.07 to 1.96"], "structure": {"cell_ang": [[2.312, 1.692, 2.526], [2.312, -1.692, 2.526], [3.369, 0.0, 0.0]], "atoms_ang": ["B 0.022 0.000 -0.048", "As 1.977 0.000 1.311"]}}, "gaps_there_on_HSE06's_mesh_eV": {"HSE06": 0.07, "r2SCAN": 0.0}, "run_times": ["r²SCAN relaxation of the crystal, in VASP (2 atoms): 215 s on 16 vCPUs (AMD EPYC).", "r²SCAN relaxations along the path, in VASP, 5 runs (2 atoms): 890 to 1,882 s each on 16 vCPUs (AMD EPYC, Intel Xeon).", "r²SCAN single point at the peak, and a trial of moments, in VASP (2 atoms): 736 s on 16 vCPUs (Intel Xeon).", "HSE06 single point at the peak, in VASP (2 atoms): 225 s on 32 vCPUs (AMD EPYC).", "r²SCAN single point at the peak, in VASP (2 atoms): 12 s on 16 vCPUs (AMD EPYC).", "r²SCAN phonons and stiffness of the unstrained crystal, in VASP (32 atoms): 1,911 s on 32 vCPUs (AMD EPYC).", "r²SCAN phonons and stiffness of the strained crystal, in VASP (32 atoms): 5,914 s on 32 vCPUs (AMD EPYC).", "PBEsol relaxation of the crystal, in VASP (2 atoms): 19 s on 16 vCPUs (Intel Xeon).", "PBEsol relaxations along the path, in VASP, 2 runs (2 atoms): 203 to 1,692 s each on 16 vCPUs (AMD EPYC).", "RPBE relaxation of the crystal, in VASP (2 atoms): 25 s on 16 vCPUs (AMD EPYC).", "RPBE relaxations along the path, in VASP, 2 runs (2 atoms): 883 to 1,389 s each on 16 vCPUs (AMD EPYC, Intel Xeon)."]}